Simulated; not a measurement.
{"property": "how strain changes a point defect's energies", "host": "wurtzite GaN", "formula": "GaN", "defect": "Cd on a site of Ga paired with a vacancy of N", "symbol": "Cd_Ga–v_N", "method": "Plane-wave PAW DFT, in a supercell of 156 sites with one k-point away from Γ, Gaussian smearing of 0.01 eV and no symmetry, at 0 K and without vibrations, dispersion or spin–orbit coupling. Each charge starts from its own lowest site, structure and spin, which a search of many sites, rebonded shapes and random moves had found in r²SCAN and HSE06, without strain and with an older build. HSE06 relaxed the atoms to 0.005 eV/Å without strain, and to 0.01 at each strain of the series. DD-r²SCAN and r²SCAN each moved the atoms again, without strain. Each method has its own lattice and elastic constants, and its cutoff's middle is 510 eV in HSE06, 570 eV in DD-r²SCAN and 570 eV in r²SCAN. DD-r²SCAN is a dielectric-dependent global hybrid on r²SCAN, whose 18.4% of exact exchange is the inverse of r²SCAN's optical permittivity. G₀W₀ gives only the slope of the host's gap, on r²SCAN's orbitals and lattice and among 6×6×2 k-points, and warned that its gap or screening isn't converged. Each relaxed cell was searched for lower electronic states. A strained one starts from the unstrained structure and magnetic order, so another form may come lower under strain. Dipoles come from the stress less the perfect supercell's, averaged over the defect's own symmetry. Charged formation energies have Kumagai and Oba's correction, with r²SCAN's static permittivity and its slope in the strain. Their dipoles take the band edge's own slope, in place of the program's estimated offset.", "known_error": "Against measurements, and as a share of their mean size, HSE06 missed the volumes of 12 dopants in Si, Ge, GaAs and diamond by 20% on average, the pressure shifts of 16 levels in Si, Ge, GaAs and InP by 19%, and the traceless dipoles of 6 defects in Si and diamond by 26%, with every clear sign right. Most of those levels' shifts are largely the band's own. No other host was checked, and so no oxide or nitride.", "definitions": "Strain and stress are positive in tension. The conventional cell's a lies along x and its b in the plane of x and y, and tensors are listed as xx, yy, zz, yz, xz and xy. The elastic dipole is minus the formation energy's slope in the strain, with the atoms' chemical potentials fixed. The relaxation volume is that energy's slope in the pressure, where 1 Å³ is 6.24 meV/GPa. It's the crystal's change of volume at a fixed number of sites. An atom's listed neighbours are only its nearest, and may leave out bonds that are over about a tenth longer. So these volumes and the series leave out the new site that a vacancy's atom may take elsewhere, which its formation volume and enthalpy would include. A charged defect's values depend on where its electrons go, and have the Fermi level tied to the valence band's top unless they name the conduction band. Where a strain splits either edge, dipoles and slopes take its mean, while the series takes the highest valence state and the lowest conduction one. Under biaxial strain the crystal is a film on the named plane with a free face, and under uniaxial stress a bar along the named direction with free sides, both by linear elasticity. Slopes are for the printed orientation under each equivalent plane or direction. The series takes at each sign the one that lowers the energy most, as if the defect could turn. Each charge is oriented and turned by itself, so the difference of two charges' printed slopes needn't be a level's. The values hold only for the printed form and its copies under the host's symmetry. Any form on an unlike site or along an unlike bond (basal instead of along c, or the reverse) wasn't strained, though it can lie close in energy and have slopes of the other sign.", "notes": [], "host_crystal": {"space_group": "P6_3mc", "a_b_c_Å": {"HSE06": [3.185, 3.185, 5.178], "DD-r²SCAN": [3.171, 3.171, 5.157], "r²SCAN": [3.184, 3.184, 5.184]}, "volume_per_atom_Å3": {"HSE06": 11.37, "DD-r²SCAN": 11.23, "r²SCAN": 11.38}, "bulk_modulus_GPa": {"HSE06": 199, "DD-r²SCAN": 209, "r²SCAN": 196}, "elastic_constants_in_HSE06_GPa": {"C11": 368, "C12": 134, "C13": 96, "C33": 402, "C44": 101, "C66": 117}, "band_gap_eV": {"HSE06": 3.22, "DD-r²SCAN": 3.81, "r²SCAN": 2.37}, "gap_under_pressure_meV_per_GPa": {"HSE06": 38.6, "DD-r²SCAN": 37.6, "r²SCAN": 35.7, "G₀W₀": 46.2}, "dipole_to_add_per_unit_charge_for_the_conduction_band_in_HSE06_eV": [5.9, 5.9, 11.2, 0.0, 0.0, 0.0]}, "states": [{"charge": 2, "net_spin_μB": 0, "structure_in_HSE06": {"point_group_within_0.1_Å": "m", "in_words": "One Cd has 3 N at 2.12 to 2.13 Å, and lies on a site of Ga, which in the perfect crystal has 4 neighbours at a mean 1.95 Å. A site of N, which in the perfect crystal has 4 neighbours at a mean 1.95 Å, is empty, with 1 Cd at 2.04 Å and 3 Ga at 2.36 to 2.46 Å from its middle. The host's other largest moves are Ga by 0.51 Å, Ga by 0.42 Å and Ga by 0.42 Å.", "nearest_atoms_Å": ["Cd -0.84 0.48 0.33", "N -0.72 2.46 -0.41", "N -2.50 -0.60 -0.41", "N -0.73 0.42 2.45", "Ga 0.82 -2.71 0.45", "Ga 2.77 0.65 0.46", "Ga 0.82 -0.47 -2.78"]}, "Bader_charges_and_volumes_in_HSE06": "Cd +0.94 e and 18.7 Å³; the perfect host's Ga +1.69 e and 9.1 Å³; the perfect host's N -1.69 e and 13.7 Å³", "elastic_dipole_eV": {"HSE06": [19.2, 21.7, 15.6, -1.1, 1.9, 2.1], "DD-r²SCAN": [19.6, 22.1, 15.8, -1.1, 1.9, 2.1], "r²SCAN": [18.6, 21.0, 15.0, -1.1, 1.9, 2.1]}, "relaxation_volume_Å3": {"HSE06": 15.2, "DD-r²SCAN": 14.7, "r²SCAN": 14.9}, "relaxation_volume_with_the_Fermi_level_at_the_conduction_band_Å3": {"HSE06": 27.5, "DD-r²SCAN": 26.7, "r²SCAN": 26.3}, "slopes_of_the_formation_energy": {"meV_per_%_of_biaxial_strain": {"(0 0 1)": {"HSE06": -333, "DD-r²SCAN": -340, "r²SCAN": -325}}, "meV_per_%_of_strain_under_uniaxial_stress": {"[1 0 0], [0 1 0]": {"HSE06": -97, "DD-r²SCAN": -98, "r²SCAN": -93}, "[1 1 0]": {"HSE06": -146, "DD-r²SCAN": -147, "r²SCAN": -142}}}}, {"charge": 0, "net_spin_μB": 0, "structure_in_HSE06": {"point_group_within_0.1_Å": "m", "in_words": "One Cd has 3 N at 2.22 to 2.23 Å and 2 Ga at 2.90 Å, and lies 0.38 Å from a site of Ga, which in the perfect crystal has 4 neighbours at a mean 1.95 Å. A site of N, which in the perfect crystal has 4 neighbours at a mean 1.95 Å, is empty, with 1 Cd at 1.56 Å and 3 Ga at 1.98 to 2.03 Å from its middle.", "nearest_atoms_Å": ["Cd 0.00 -0.74 0.26", "Ga -1.62 1.67 0.40", "Ga 1.62 1.66 0.40", "Ga 0.00 0.72 -2.28", "N 1.70 -2.05 -0.31", "N -1.70 -2.05 -0.31", "N 0.00 -1.07 2.46"]}, "Bader_charges_and_volumes_in_HSE06": "Cd +0.63 e and 17.5 Å³", "elastic_dipole_eV": {"HSE06": [4.5, 1.7, 5.0, 1.5, 0.0, 0.0], "DD-r²SCAN": [4.5, 1.6, 5.0, 1.6, 0.0, 0.0], "r²SCAN": [4.1, 0.9, 4.6, 1.7, 0.0, 0.0]}, "relaxation_volume_Å3": {"HSE06": 3.0, "DD-r²SCAN": 2.8, "r²SCAN": 2.6}, "slopes_of_the_formation_energy": {"meV_per_%_of_biaxial_strain": {"(0 0 1)": {"HSE06": -38, "DD-r²SCAN": -36, "r²SCAN": -28}}, "meV_per_%_of_strain_under_uniaxial_stress": {"[1 0 0]": {"HSE06": -32, "DD-r²SCAN": -31, "r²SCAN": -30}, "[1 1 0], [0 1 0]": {"HSE06": -3, "DD-r²SCAN": -2, "r²SCAN": 1}}}}], "levels": [{"transition": "(+2/0)", "above_the_valence_band_eV": {"HSE06": 0.64, "DD-r²SCAN": 0.77, "r²SCAN": 0.06}, "growth_of_its_distance_from_the_valence_band_meV_per_GPa": {"HSE06": -38, "DD-r²SCAN": -37, "r²SCAN": -38}, "growth_of_its_distance_from_the_conduction_band_meV_per_GPa": {"HSE06": 77, "DD-r²SCAN": 75, "r²SCAN": 74}}], "agreement_of_the_methods": "Each of the defect's volumes and slopes has 3 methods. Of the 10 that aren't close to zero, they agree on every sign, and their range is a median 4% of the largest size. They agree on the order of the charges' volumes. With r²SCAN in a supercell of 312 sites with its own shape and k-point, the relaxation volume of the charge +2 is 14.9 Å³ against 14.9, which differs by 0% of the host's volume per atom. Its dipole's components change by up to 0.2 eV and its principal values by 0.3, of at most 22.3. With r²SCAN in a supercell of 312 sites with its own shape and k-point, the relaxation volume of the charge 0 is 2.6 Å³ against 2.6, which differs by 0% of the host's volume per atom. Its dipole's components change by up to 0.1 eV and its principal values by 0.1, of at most 5.3.", "series_in_HSE06": {"hydrostatic_pressure": {"volume_change_%": [-1.5, 0.0, 1.5], "pressure_GPa": [3.09, 0.0, -2.88], "band_gap_eV": [3.341, 3.225, 3.11], "charge_+2": {"change_in_formation_energy_meV": [278, 0, -282], "the_same_at_the_conduction_band_meV": [510, 0, -512], "mean_distance_from_Cd_to_its_3_nearest_N_Å": [2.114, 2.12, 2.127], "mean_distance_from_an_empty_site_of_N_to_its_neighbours_Å": [2.274, 2.307, 2.337]}, "charge_0": {"change_in_formation_energy_meV": [51, 0, -62], "mean_distance_from_Cd_to_its_3_nearest_N_Å": [2.212, 2.224, 2.236], "mean_distance_from_an_empty_site_of_N_to_its_neighbours_Å": [1.863, 1.886, 1.909]}, "(+2/0)_above_the_valence_band_eV": [0.523, 0.636, 0.746]}, "biaxial_strain_on_(0 0 1)": {"strain_%": [-2.0, -1.0, 0.0, 1.0, 2.0], "stress_GPa": [-9.77, -4.71, 0.0, 4.37, 8.4], "volume_change_per_unit_strain": 1.52, "band_gap_eV": [3.321, 3.282, 3.225, 3.094, 2.944], "rise_of_the_valence_top_beyond_its_mean_slope_meV": [15, 4, 0, 62, 137], "charge_+2": {"change_in_formation_energy_meV": [622, 323, 0, -224, -452], "the_same_at_the_conduction_band_meV": [814, 437, 0, -486, -1014], "mean_distance_from_Cd_to_its_3_nearest_N_Å": [2.108, 2.114, 2.12, 2.127, 2.135], "mean_distance_from_an_empty_site_of_N_to_its_neighbours_Å": [2.236, 2.272, 2.307, 2.34, 2.374]}, "charge_0": {"change_in_formation_energy_meV": [32, 27, 0, -49, -120], "mean_distance_from_Cd_to_its_3_nearest_N_Å": [2.199, 2.212, 2.224, 2.236, 2.246], "mean_distance_from_an_empty_site_of_N_to_its_neighbours_Å": [1.847, 1.865, 1.886, 1.908, 1.93]}, "(+2/0)_above_the_valence_band_eV": [0.341, 0.488, 0.636, 0.724, 0.802]}, "uniaxial_stress_along_[1 0 0]_unless_another_is_named": {"strain_%": [-1.0, 0.0, 1.0], "stress_GPa": [-3.15, 0.0, 3.02], "volume_change_per_unit_strain": 0.52, "band_gap_eV": [3.206, 3.225, 3.166], "rise_of_the_valence_top_beyond_its_mean_slope_meV": [39, 0, 36], "charge_+2": {"direction": ["[1 0 0]", null, "[1 1 0]"], "change_in_formation_energy_meV": [169, 0, -82], "the_same_at_the_conduction_band_meV": [131, 0, -200], "mean_distance_from_Cd_to_its_3_nearest_N_Å": [2.119, 2.12, 2.124], "mean_distance_from_an_empty_site_of_N_to_its_neighbours_Å": [2.295, 2.307, 2.319]}, "charge_0": {"direction": ["[1 1 0]", null, "[1 0 0]"], "change_in_formation_energy_meV": [0, 0, -37], "mean_distance_from_Cd_to_its_3_nearest_N_Å": [2.22, 2.224, 2.23], "mean_distance_from_an_empty_site_of_N_to_its_neighbours_Å": [1.88, 1.886, 1.895]}, "(+2/0)_above_the_valence_band_eV": [0.552, 0.636, 0.659]}}, "run_times": ["HSE06 relaxation and search for lower states of the perfect supercell, in the DFT code (156 atoms): 30 s on one H200.", "HSE06 relaxation and search for lower states, in the DFT code, 2 runs (155 atoms): 30 to 31 s each on one H100.", "HSE06 relaxations and searches for lower states under strain of the perfect supercell, in the DFT code, 3 runs (156 atoms): 46 to 88 s each on one H200.", "HSE06 relaxations and searches for lower states under strain of the perfect supercell, in the DFT code (156 atoms): 52 s on one H100.", "HSE06 relaxations and searches for lower states under strain, in the DFT code, 2 runs (155 atoms): 176 to 180 s each on one H100.", "DD-r²SCAN relaxation and search for lower states of the perfect supercell, in the DFT code (156 atoms): 40 s on one H200.", "DD-r²SCAN relaxation and search for lower states, in the DFT code, 2 runs (155 atoms): 38 to 40 s each on one H100.", "r²SCAN relaxation and search for lower states of the perfect supercell, in the DFT code (156 atoms): 181 s on 8 vCPUs (AMD EPYC).", "r²SCAN relaxation and search for lower states, in the DFT code, 2 runs (155 atoms): 190 to 236 s each on 8 vCPUs (AMD EPYC 9755).", "r²SCAN relaxation and search for lower states of the perfect supercell, in the DFT code (312 atoms): 165 s on 32 vCPUs (AMD EPYC).", "r²SCAN relaxation and search for lower states, in the DFT code, 2 runs (311 atoms): 295 to 313 s each on 32 vCPUs (AMD EPYC 9755, Intel Xeon 6975P-C)."]}